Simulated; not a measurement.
{"subject": "Diffusion of the Al vacancy along the coincidence interface of Al3Sc(111) with Ru(0001)", "series": ["Vacancies, alone or with a guest, diffusing along the coincidence interface of Al3Sc(111) with Ru(0001), in which the moving element changes", "Diffusion of the Al vacancy along interfaces of Al3Sc (L12), in which the liner or cap changes"], "method": "Plane-wave PAW r²SCAN in our DFT code, at a cutoff of 450 eV, with no spin–orbit coupling, zero-point energy, tunnelling or entropy. The periodic cell has 124 sites and one defect, 10.0 Å from its images. Its size is fixed, as are the atoms at its second interface, 14.1 Å away through the Al3Sc and 8.4 Å on the other side. The perfect crystal's cell has 108 sites, and meshes that are about as dense. A learned potential proposed the defect's forms and the hops between them, some of several atoms at once, from 4.5 Å into the Al3Sc, where heights are negative, to 1.0 Å beyond the interface. An optimiser of ours then relaxed on r²SCAN's forces the forms that might be lowest, and the forms and saddles of the lowest routes, aiming at 0.03 eV/Å, on 4 k-points and with a Gaussian smearing of 0.25 eV. Those runs had no spin. Each relaxed hop was traced from end to end, in steps that move no atom by more than about 1 Å, so a short one may have no points but its ends and its top. No frequencies were calculated. Each energy is a single point on 27 k-points, with a search for lower electronic states, extrapolated from a smearing of 0.15 eV. There the program solves a few k-points and interpolates to the rest, and the search's trials take a coarser mesh. The other methods are such single points on r²SCAN's deciding structures, on 27 k-points, scaled to their own volume of Al3Sc: PBEsol (360 eV, lengths × 0.9961) and RPBE (360 eV, lengths × 1.0128). Lengths, charges and moments are r²SCAN's. A route is a chain of hops that carries the defect on without end, at least partly along the named direction, and its migration barrier is its highest point over that defect's lowest form. Either element could hop into the vacancy, making antisites near it (up to three in the search's starts), so the defect is any such group that lacks one Al atom, and it travels whole. Routes that need a second vacancy are left out. The clean interface has the crystal's composition, and a strongly bound defect may mean that a real one doesn't. Each migration barrier counts from the lowest state in its own cell, so where the interface binds the mover it can have a higher one than the crystal and still carry more.", "known_errors": "In random cases without a gap, a second search, twice as hard and on another potential, changed the easiest direction's value by 0.03 eV on average (2% of the mean value), and by over 0.1 eV in 4 of 32, and the other direction's by 0.02 eV on average (1% of the mean value), and by over 0.1 eV in 3 of 32. In tests, mostly of metals' grain boundaries, a new search in a cell of about twice the area changed the easiest direction's value by 0.15 eV on average (8% of the mean value), and by over 0.1 eV in 7 of 12, and the other direction's by 0.13 eV on average (6% of the mean value), and by over 0.1 eV in 3 of 11. One ordered boundary or interface at 0 K isn't a real one, which is more disordered and has many routes. ", "lab_check": "This sort missed its lab check, of activation energies along wires' interfaces. Differences between liners or caps were off by 0.39 eV, or 128% of their measured size. Real liners and caps are often amorphous, and ours are crystals.", "clean_interface": {"method": "r²SCAN", "surface_cells_of_wire_and_partner": [3, 13], "angle_between_their_shortest_lattice_vectors_deg": 16.1, "wire_strain_percent": 0, "partner_principal_strains_percent": [2.7, 2.7], "wire_thickness_A": 14.1, "partner_thickness_A": 8.5, "wire_atoms_in_a_full_layer": 12, "wire_atoms_added_at_the_interface": 0, "wires_outer_layers": [{"atoms": 12, "spacing_from_the_partners_first_layer_A": 2.17}], "pairs_across_the_interface": {"Al-Ru": {"shortest_A": 2.42, "within_3.2_A": {"pairs_per_nm2": 31.1, "mean_A": 2.71}}, "Sc-Ru": {"shortest_A": 2.45, "within_3.79_A": {"pairs_per_nm2": 15.0, "mean_A": 3.11}}}, "work_of_separation_J_m2": 3.97, "work_of_parting_one_layer_within_the_wire_J_m2": 2.54, "found_by": "learned potentials' searches over translations and the number of the wire's formula units, with the lowest forms relaxed in r²SCAN. The orientation and termination were chosen, and the interface was kept sharp."}, "doubts": ["Some of these results are doubtful; see the notes after them."], "in_the_perfect_crystal": [{"defect": "the Al vacancy", "searched": {"PET-MAD": {"starts": 78, "forms": 46, "paths": 24}, "r²SCAN": {"forms": 7, "paths": 1}}, "forms": [{"form": "A", "emptiest_Al_site_before_it_was_emptied": {"neighbours_A": {"Sc": [2.89, 2.89, 2.89, 2.89], "Al": [2.89, 2.89, 2.89, 2.89, 2.89, 2.89, 2.89, 2.89]}, "next_atom_beyond_those_A": 4.09, "Voronoi_volume_A3": 17.1}, "nearest_atom_to_that_site_now_A": 2.86, "over_the_lowest_form_eV": {"r²SCAN": 0.0}}, {"form": "B", "antisites": ["Sc on Al, 2.9 Å from the empty site"], "element_of_the_empty_site": "Sc", "emptiest_Sc_site_before_it_was_emptied": {"neighbours_A": {"Al": [2.89, 2.89, 2.89, 2.89, 2.89, 2.89, 2.89, 2.89, 2.89, 2.89, 2.89, 2.89]}, "next_atom_beyond_those_A": 4.09, "Voronoi_volume_A3": 17.1}, "nearest_atom_to_that_site_now_A": 2.6, "over_the_lowest_form_eV": {"r²SCAN": 1.49}}, {"form": "C", "antisites": ["Sc on Al, 5.0 Å from the empty site"], "element_of_the_empty_site": "Sc", "emptiest_Sc_site_before_it_was_emptied": {"neighbours_A": {"Al": [2.89, 2.89, 2.89, 2.89, 2.89, 2.89, 2.89, 2.89, 2.89, 2.89, 2.89, 2.89]}, "next_atom_beyond_those_A": 4.09, "Voronoi_volume_A3": 17.1}, "nearest_atom_to_that_site_now_A": 2.81, "over_the_lowest_form_eV": {"r²SCAN": 1.73}}, {"form": "D", "antisites": ["Al on Sc, 2.9 Å from the empty site", "Sc on Al, 5.8 Å from the empty site"], "element_of_the_empty_site": "Al", "emptiest_Al_site_before_it_was_emptied": {"neighbours_A": {"Sc": [2.89, 2.89, 2.89, 2.89], "Al": [2.89, 2.89, 2.89, 2.89, 2.89, 2.89, 2.89, 2.89]}, "next_atom_beyond_those_A": 4.09, "Voronoi_volume_A3": 17.1}, "nearest_atom_to_that_site_now_A": 2.59, "over_the_lowest_form_eV": {"r²SCAN": 2.69}}, {"form": "E", "antisites": ["Al on Sc, 2.9 Å from the empty site", "Sc on Al, 2.9 Å from the empty site"], "element_of_the_empty_site": "Al", "emptiest_Al_site_before_it_was_emptied": {"neighbours_A": {"Sc": [2.89, 2.89, 2.89, 2.89], "Al": [2.89, 2.89, 2.89, 2.89, 2.89, 2.89, 2.89, 2.89]}, "next_atom_beyond_those_A": 4.09, "Voronoi_volume_A3": 17.1}, "nearest_atom_to_that_site_now_A": 2.3, "over_the_lowest_form_eV": {"r²SCAN": 2.73}}, {"form": "F", "antisites": ["Al on Sc, 2.9 Å from the empty site", "Sc on Al, 4.1 Å from the empty site"], "element_of_the_empty_site": "Al", "emptiest_Al_site_before_it_was_emptied": {"neighbours_A": {"Sc": [2.89, 2.89, 2.89, 2.89], "Al": [2.89, 2.89, 2.89, 2.89, 2.89, 2.89, 2.89, 2.89]}, "next_atom_beyond_those_A": 4.09, "Voronoi_volume_A3": 17.1}, "nearest_atom_to_that_site_now_A": 2.45, "over_the_lowest_form_eV": {"r²SCAN": 2.78}}, {"form": "G", "antisites": ["Al on Sc, 2.9 Å from the empty site", "Sc on Al, 5.0 Å from the empty site"], "element_of_the_empty_site": "Al", "emptiest_Al_site_before_it_was_emptied": {"neighbours_A": {"Sc": [2.89, 2.89, 2.89, 2.89], "Al": [2.89, 2.89, 2.89, 2.89, 2.89, 2.89, 2.89, 2.89]}, "next_atom_beyond_those_A": 4.09, "Voronoi_volume_A3": 17.1}, "nearest_atom_to_that_site_now_A": 2.51, "over_the_lowest_form_eV": {"r²SCAN": 2.91}}], "main_hops": [{"hop": 1, "between_forms": ["A", "A"], "atoms_that_move_A": [["Al", 2.83]], "Al_at_the_top": {"neighbours_A": {"Al": [2.54, 2.54, 2.95, 2.95], "Sc": [2.77, 2.77]}, "next_atom_beyond_those_A": 3.44, "Voronoi_volume_A3": 21.6, "Bader_charge_e": -0.72}, "top_over_its_two_ends_eV": {"r²SCAN": [1.05, 1.05]}, "top_over_the_lowest_form_eV": {"r²SCAN": 1.05}}], "lowest_route_in_any_direction": {"hops_in_a_repeat": 2, "repeat_A": 4.09, "highest_hop": 1, "migration_barrier_eV": {"r²SCAN": 1.05, "PBEsol": 0.99, "RPBE": 0.91}}}], "at_the_interface": [{"defect": "the Al vacancy", "searched": {"PET-MAD": {"starts": 790, "forms": 249, "paths": 155}, "r²SCAN": {"forms": 12, "paths": 4, "further_tops_looked_at": 14}}, "forms": [{"form": "A", "emptiest_Al_site_before_it_was_emptied": {"height_A": -1.08, "neighbours_A": {"Ru": [2.45, 2.79, 2.88], "Al": [2.66, 2.89, 2.9, 2.91, 2.94, 3.12], "Sc": [2.89, 2.92, 3.08]}, "next_atom_beyond_those_A": 3.72, "Voronoi_volume_A3": 16.5}, "nearest_atom_to_that_site_now_A": 2.19, "over_the_lowest_form_eV": {"r²SCAN": 0.0}}, {"form": "B", "emptiest_Al_site_before_it_was_emptied": {"height_A": -3.53, "neighbours_A": {"Sc": [2.85, 2.86, 2.86, 2.86], "Al": [2.87, 2.89, 2.89, 2.9, 2.91, 2.94, 2.94, 2.99]}, "next_atom_beyond_those_A": 4.06, "Voronoi_volume_A3": 17.1}, "nearest_atom_to_that_site_now_A": 2.45, "host_atoms_well_off_their_sites": 6, "over_the_lowest_form_eV": {"r²SCAN": 0.02}}, {"form": "C", "emptiest_Al_site_before_it_was_emptied": {"height_A": -1.04, "neighbours_A": {"Ru": [2.42, 2.8, 2.84], "Al": [2.64, 2.9, 2.94, 3.04, 3.06, 3.11], "Sc": [2.85, 2.89, 2.93]}, "next_atom_beyond_those_A": 3.74, "Voronoi_volume_A3": 16.4}, "nearest_atom_to_that_site_now_A": 2.22, "over_the_lowest_form_eV": {"r²SCAN": 0.07}}, {"form": "D", "emptiest_Al_site_before_it_was_emptied": {"height_A": -3.51, "neighbours_A": {"Al": [2.85, 2.88, 2.89, 2.89, 2.89, 2.91, 2.91, 3.06], "Sc": [2.87, 2.88, 2.89, 2.91]}, "next_atom_beyond_those_A": 4.07, "Voronoi_volume_A3": 17.3}, "nearest_atom_to_that_site_now_A": 2.43, "over_the_lowest_form_eV": {"r²SCAN": 0.18}}, {"form": "E", "emptiest_Al_site_before_it_was_emptied": {"height_A": -1.03, "neighbours_A": {"Ru": [2.53, 2.53, 3.16, 3.23], "Al": [2.64, 2.66, 2.99, 2.99, 3.11, 3.12], "Sc": [2.88, 2.91, 2.99]}, "next_atom_beyond_those_A": 4.14, "Voronoi_volume_A3": 16.2}, "nearest_atom_to_that_site_now_A": 1.82, "host_atoms_well_off_their_sites": 6, "over_the_lowest_form_eV": {"r²SCAN": 0.27}}, {"form": "F", "emptiest_Al_site_before_it_was_emptied": {"height_A": -1.04, "neighbours_A": {"Ru": [2.42, 2.8, 2.84], "Al": [2.64, 2.9, 2.94, 3.04, 3.06, 3.11], "Sc": [2.85, 2.89, 2.93]}, "next_atom_beyond_those_A": 3.74, "Voronoi_volume_A3": 16.4}, "nearest_atom_to_that_site_now_A": 2.33, "host_atoms_well_off_their_sites": 6, "over_the_lowest_form_eV": {"r²SCAN": 0.29}}, {"form": "G", "atoms_between_sites": ["Al", "Al", "Al", "Al", "Al", "Al", "Al", "Sc", "Sc"], "element_of_the_empty_site": "Sc", "emptiest_Sc_site_before_it_was_emptied": {"height_A": -1.16, "neighbours_A": {"Ru": [2.45], "Al": [2.88, 2.88, 2.88, 2.92, 2.92, 2.92, 2.93, 2.93, 2.93]}, "next_atom_beyond_those_A": 3.55, "Voronoi_volume_A3": 17.4}, "nearest_atom_to_that_site_now_A": 1.65, "host_atoms_well_off_their_sites": 6, "over_the_lowest_form_eV": {"r²SCAN": 0.33}}, {"form": "H", "atoms_between_sites": ["Al", "Al", "Al", "Al", "Al", "Sc", "Sc"], "element_of_the_empty_site": "Sc", "emptiest_Sc_site_before_it_was_emptied": {"height_A": -1.24, "neighbours_A": {"Ru": [2.78, 2.78, 2.78], "Al": [2.85, 2.85, 2.85, 2.89, 2.89, 2.89, 2.91, 2.91, 2.91]}, "next_atom_beyond_those_A": 4.01, "Voronoi_volume_A3": 16.6}, "nearest_atom_to_that_site_now_A": 1.74, "host_atoms_well_off_their_sites": 5, "over_the_lowest_form_eV": {"r²SCAN": 0.34}}, {"form": "I", "emptiest_Al_site_before_it_was_emptied": {"height_A": -1.03, "neighbours_A": {"Ru": [2.53, 2.53, 3.16, 3.23], "Al": [2.64, 2.66, 2.99, 2.99, 3.11, 3.12], "Sc": [2.88, 2.91, 2.99]}, "next_atom_beyond_those_A": 4.14, "Voronoi_volume_A3": 16.2}, "nearest_atom_to_that_site_now_A": 2.17, "over_the_lowest_form_eV": {"r²SCAN": 0.42}}], "main_hops": [{"hop": 1, "between_forms": ["A", "I"], "atoms_that_move_A": [["Al", 1.84], ["Al", 0.86]], "Al_at_the_top": {"height_A": -1.0, "neighbours_A": {"Ru": [2.57, 2.58, 2.72], "Al": [2.85, 2.86, 2.92, 2.95, 3.11], "Sc": [2.87, 3.15, 3.22]}, "next_atom_beyond_those_A": 3.68, "Voronoi_volume_A3": 18.4, "Bader_charge_e": 0.83}, "top": "Its higher end, as no barrier was found between the two.", "top_over_its_two_ends_eV": {"r²SCAN": [0.42, 0.0]}, "top_over_the_lowest_form_eV": {"r²SCAN": 0.42}}, {"hop": 2, "between_forms": ["I", "C"], "atoms_that_move_A": [["Al", 1.74]], "Al_at_the_top": {"height_A": -0.85, "neighbours_A": {"Ru": [2.4, 2.52, 2.79], "Al": [2.59], "Sc": [2.79, 2.82]}, "next_atom_beyond_those_A": 3.16, "Voronoi_volume_A3": 19.6, "Bader_charge_e": 0.78}, "top_over_its_two_ends_eV": {"r²SCAN": [0.07, 0.43]}, "top_over_the_lowest_form_eV": {"r²SCAN": 0.5}}, {"hop": 3, "between_forms": ["A", "C"], "atoms_that_move_A": [["Al", 2.99]], "Al_at_the_top": {"height_A": -1.04, "neighbours_A": {"Ru": [2.4, 2.82, 2.87], "Al": [2.65, 2.66], "Sc": [2.7]}, "next_atom_beyond_those_A": 3.25, "Voronoi_volume_A3": 19.6, "Bader_charge_e": 0.46}, "top_over_its_two_ends_eV": {"r²SCAN": [0.68, 0.62]}, "top_over_the_lowest_form_eV": {"r²SCAN": 0.68}}, {"hop": 4, "between_forms": ["A", "C"], "atoms_that_move_A": [["Al", 2.9]], "Al_at_the_top": {"height_A": -0.99, "neighbours_A": {"Ru": [2.4, 2.75, 2.8], "Al": [2.63, 2.97], "Sc": [2.68, 2.87]}, "next_atom_beyond_those_A": 3.25, "Voronoi_volume_A3": 19.1, "Bader_charge_e": 0.48}, "top_over_its_two_ends_eV": {"r²SCAN": [0.71, 0.64]}, "top_over_the_lowest_form_eV": {"r²SCAN": 0.71}}], "lowest_route_along_[10-1]": {"hops_in_a_repeat": 5, "repeat_A": {"[10-1]": 8.67, "[-12-1]": 5.01}, "highest_hop": 4, "migration_barrier_eV": {"r²SCAN": 0.71, "PBEsol": 0.59, "RPBE": 0.63}}, "lowest_route_along_[-12-1]": {"hops_in_a_repeat": 5, "repeat_A": {"[10-1]": 8.67, "[-12-1]": 5.01}, "highest_hop": 4, "migration_barrier_eV": {"r²SCAN": 0.71, "PBEsol": 0.59, "RPBE": 0.63}}}], "result": {"in the perfect crystal": {"migration_barrier_eV": {"r²SCAN": 1.05, "PBEsol": 0.99, "RPBE": 0.91}}, "along [10-1]": {"migration_barrier_eV": {"r²SCAN": 0.71, "PBEsol": 0.59, "RPBE": 0.63}}, "along [-12-1]": {"migration_barrier_eV": {"r²SCAN": 0.71, "PBEsol": 0.59, "RPBE": 0.63}}, "segregation_energy_eV_negative_if_bound": {"r²SCAN": -0.03, "PBEsol": -0.01, "RPBE": -0.04}, "easiest_top_over_the_lowest_state_in_the_perfect_crystal_eV": {"r²SCAN": 0.67, "PBEsol": 0.58, "RPBE": 0.59}, "easiest_direction_less_the_perfect_crystal_eV": {"r²SCAN": -0.35, "PBEsol": -0.4, "RPBE": -0.28}, "agreement": "The methods agree on the sign. In r²SCAN, PBEsol and RPBE the migration barrier is lower along the interface. They span 0.12 eV, or 30% of the largest.", "with_the_segregation_energy_counted": {"about": "That difference plus the segregation energy is the change in the activation energy of the flux that this defect carries, while it's dilute and in equilibrium with the perfect crystal. A strongly bound one soon fills its sites, and then gains less. Another defect may carry more.", "easiest_direction_less_the_perfect_crystal_eV": {"r²SCAN": -0.38, "PBEsol": -0.41, "RPBE": -0.32}, "agreement": "The methods agree on the sign. In r²SCAN, PBEsol and RPBE that flux has a lower activation energy along the interface. They span 0.09 eV, or 22% of the largest."}, "second_code": "On the same structures and the relaxations' k-points, r²SCAN gives the easiest route a migration barrier of 0.72 eV in our DFT code and 0.72 eV in VASP, 0% apart.", "log10_rates": {"about": "The common logarithm of (kT/h) exp(−E/kT), per second, with that migration barrier as E. The prefactor is assumed, and entropies and correlation are left out, so it may be off by a few powers of ten. It's for a defect that is already there.", "at_100_C": {"easiest direction": {"r²SCAN": 3.3, "PBEsol": 4.9, "RPBE": 4.4, "spread": 1.6}, "perfect crystal": {"r²SCAN": -1.3, "PBEsol": -0.5, "RPBE": 0.6, "spread": 1.9}}, "at_400_C": {"easiest direction": {"r²SCAN": 7.8, "PBEsol": 8.7, "RPBE": 8.4, "spread": 0.9}, "perfect crystal": {"r²SCAN": 5.3, "PBEsol": 5.7, "RPBE": 6.3, "spread": 1.0}}}}, "structures": {"of": "the Al vacancy, at the interface, relaxed in r²SCAN", "cell_A": [[8.6688, 5.0049, 0.0], [-8.6688, 5.0049, 0.0], [0.0, 0.0, 22.5399]], "interface_at_z_A": 11.27, "symbols": "Sc Sc Sc Ru Ru Ru Ru Ru Ru Ru Ru Ru Ru Ru Ru Ru Al Al Al Al Al Al Al Al Al Sc Sc Sc Sc Sc Sc Sc Sc Sc Sc Sc Sc Sc Sc Sc Ru Ru Ru Ru Ru Ru Ru Ru Ru Ru Ru Ru Ru Ru Ru Ru Ru Ru Ru Ru Ru Ru Ru Ru Ru Ru Ru Ru Ru Ru Ru Ru Ru Ru Ru Ru Ru Ru Ru Al Al Al Al Al Al Al Al Al Al Al Al Al Al Al Al Al Al Al Al Al Al Al Al Al Al Al Al Al Al Al Al Al Al Al Al Al Al Al Al Al Al Al Al", "lowest_form_A": [[7.65, 5.26, 20.9], [4.94, 0.14, 20.9], [2.06, 5.36, 20.9], [0.11, 9.89, 18.63], [6.02, 5.8, 18.59], [6.72, 3.17, 18.53], [3.34, 6.51, 18.59], [3.98, 3.91, 18.59], [4.71, 1.31, 18.63], [0.72, 7.21, 18.53], [1.17, 4.57, 18.63], [2.0, 1.92, 18.66], [2.73, -0.8, 18.59], [7.22, 0.38, 18.53], [7.95, -2.36, 18.59], [5.3, -1.54, 18.59], [0.63, 2.82, 20.7], [1.9, 0.29, 20.7], [6.41, -2.28, 20.7], [6.25, 2.61, 20.84], [7.94, 0.26, 20.84], [3.46, 2.65, 20.7], [3.43, 7.84, 20.7], [4.82, 5.2, 20.7], [0.46, 7.9, 20.84], [2.02, 8.58, 0.66], [7.8, -1.47, 0.66], [4.88, 3.55, 0.66], [4.91, 6.87, 3.03], [2.02, 1.87, 3.01], [7.8, 1.87, 3.04], [7.81, 5.19, 5.42], [4.91, 0.18, 5.39], [2.03, 5.18, 5.42], [2.03, 8.46, 7.76], [7.82, -1.48, 7.75], [4.97, 3.47, 7.8], [4.98, 6.83, 10.12], [2.06, 1.8, 10.09], [7.73, 1.73, 10.1], [7.48, -3.93, 12.34], [4.88, 6.97, 12.54], [5.48, 4.29, 12.4], [2.25, 7.75, 12.37], [2.83, 5.09, 12.31], [3.56, 2.35, 12.34], [8.15, 3.47, 12.32], [0.24, 5.8, 12.31], [0.85, 3.02, 12.34], [1.59, 0.36, 12.34], [6.23, 1.57, 12.38], [6.89, -1.17, 12.28], [4.3, -0.34, 12.36], [0.03, -0.0, 14.43], [5.99, 5.77, 14.49], [6.65, 3.11, 14.44], [3.29, 6.54, 14.48], [3.94, 3.87, 14.45], [4.65, 1.2, 14.46], [0.66, 7.33, 14.42], [1.3, 4.6, 14.43], [1.99, 1.93, 14.44], [2.69, -0.74, 14.45], [7.33, 0.37, 14.4], [7.97, -2.32, 14.4], [5.36, -1.49, 14.47], [7.6, -3.88, 16.51], [4.88, 6.94, 16.51], [5.52, 4.25, 16.52], [2.22, 7.71, 16.52], [2.82, 4.99, 16.52], [3.53, 2.34, 16.53], [8.25, 3.46, 16.48], [0.19, 5.76, 16.47], [0.86, 3.05, 16.51], [1.57, 0.39, 16.52], [6.22, 1.57, 16.48], [6.89, -1.16, 16.51], [4.23, -0.33, 16.52], [3.45, 1.05, 0.64], [4.91, -1.47, 0.66], [0.57, 1.06, 0.64], [0.56, 6.08, 0.68], [2.02, 3.55, 0.64], [6.37, 1.05, 0.68], [6.32, 6.06, 0.68], [7.77, 3.54, 0.68], [3.47, 6.08, 0.67], [6.36, -0.64, 3.04], [7.8, -3.14, 3.03], [3.46, -0.64, 3.03], [3.47, 4.37, 3.04], [4.91, 1.87, 3.03], [0.58, 4.37, 3.03], [0.57, 9.38, 3.03], [2.02, 6.88, 3.04], [6.34, 4.37, 3.05], [0.59, 2.68, 5.39], [2.02, 0.17, 5.39], [6.36, -2.32, 5.4], [6.36, 2.68, 5.41], [7.8, 0.17, 5.38], [3.48, 2.68, 5.4], [3.48, 7.67, 5.41], [4.92, 5.18, 5.41], [0.59, 7.69, 5.4], [3.47, 0.97, 7.75], [4.92, -1.5, 7.76], [0.57, 1.0, 7.78], [0.59, 5.98, 7.78], [2.08, 3.51, 7.78], [6.34, 0.96, 7.74], [6.39, 6.04, 7.78], [7.83, 3.51, 7.78], [3.5, 5.96, 7.78], [7.86, -2.86, 10.22], [3.23, -0.86, 10.25], [3.8, 4.06, 10.32], [4.89, 1.38, 10.29], [0.66, 4.34, 10.25], [0.62, 9.29, 10.25], [2.03, 6.59, 10.21], [6.64, 4.44, 10.24]], "top_of_the_easiest_route_A": [[7.65, 5.26, 20.9], [4.94, 0.14, 20.9], [2.06, 5.36, 20.9], [0.11, 9.89, 18.63], [6.02, 5.8, 18.59], [6.72, 3.17, 18.53], [3.34, 6.51, 18.59], [3.98, 3.91, 18.59], [4.71, 1.31, 18.63], [0.72, 7.21, 18.53], [1.17, 4.57, 18.63], [2.0, 1.92, 18.66], [2.73, -0.8, 18.59], [7.22, 0.38, 18.53], [7.95, -2.36, 18.59], [5.3, -1.54, 18.59], [0.63, 2.82, 20.7], [1.9, 0.29, 20.7], [6.41, -2.28, 20.7], [6.25, 2.61, 20.84], [7.94, 0.26, 20.84], [3.46, 2.65, 20.7], [3.43, 7.84, 20.7], [4.82, 5.2, 20.7], [0.46, 7.9, 20.84], [2.0, 8.51, 0.66], [7.77, -1.54, 0.66], [4.85, 3.48, 0.66], [4.86, 6.76, 3.03], [1.98, 1.76, 3.01], [7.75, 1.77, 3.04], [7.74, 5.03, 5.39], [4.85, 0.0, 5.43], [1.94, 5.02, 5.4], [1.99, 8.28, 7.79], [7.75, -1.66, 7.69], [4.89, 3.31, 7.88], [4.62, 6.16, 10.08], [1.76, 1.56, 10.13], [7.6, 1.59, 10.12], [7.52, -3.82, 12.23], [4.97, 7.14, 12.35], [5.47, 4.28, 12.34], [2.27, 7.76, 12.33], [2.87, 5.11, 12.35], [3.53, 2.34, 12.38], [8.15, 3.51, 12.34], [0.27, 5.8, 12.32], [0.92, 3.09, 12.4], [1.55, 0.35, 12.37], [6.19, 1.64, 12.39], [6.98, -1.03, 12.42], [4.28, -0.28, 12.4], [-0.0, 0.05, 14.42], [6.01, 5.81, 14.4], [6.65, 3.15, 14.45], [3.35, 6.59, 14.44], [3.97, 3.9, 14.45], [4.67, 1.23, 14.49], [0.69, 7.35, 14.42], [1.32, 4.64, 14.45], [2.0, 1.93, 14.47], [2.7, -0.74, 14.45], [7.34, 0.47, 14.46], [8.0, -2.32, 14.42], [5.36, -1.47, 14.47], [7.58, -3.86, 16.51], [4.9, 6.95, 16.49], [5.54, 4.29, 16.51], [2.24, 7.71, 16.51], [2.85, 5.02, 16.51], [3.54, 2.36, 16.53], [8.26, 3.48, 16.48], [0.21, 5.78, 16.48], [0.87, 3.07, 16.52], [1.57, 0.4, 16.52], [6.21, 1.61, 16.5], [6.89, -1.14, 16.51], [4.23, -0.32, 16.53], [3.42, 0.99, 0.65], [4.88, -1.53, 0.66], [0.54, 1.0, 0.65], [0.54, 6.02, 0.69], [1.99, 3.49, 0.63], [6.34, 0.98, 0.68], [6.29, 6.0, 0.68], [7.74, 3.48, 0.67], [3.44, 6.01, 0.69], [6.31, -0.74, 3.04], [7.76, -3.24, 3.03], [3.42, -0.74, 3.03], [3.42, 4.26, 3.04], [4.86, 1.76, 3.05], [0.53, 4.26, 3.02], [0.53, 9.27, 3.03], [1.97, 6.78, 3.05], [6.29, 4.25, 3.04], [0.53, 2.52, 5.37], [1.97, 0.02, 5.4], [6.29, -2.49, 5.4], [6.28, 2.53, 5.43], [7.73, 0.03, 5.38], [3.42, 2.53, 5.43], [3.41, 7.52, 5.41], [4.85, 5.0, 5.4], [0.52, 7.54, 5.4], [3.4, 0.79, 7.81], [4.87, -1.75, 7.87], [0.51, 0.8, 7.7], [0.48, 5.81, 7.78], [1.95, 3.3, 7.81], [6.26, 0.78, 7.76], [6.33, 5.83, 7.77], [7.77, 3.33, 7.78], [3.36, 5.76, 7.68], [6.58, -2.04, 10.28], [3.46, -1.15, 10.26], [3.38, 3.78, 10.33], [4.75, 1.32, 10.34], [0.29, 4.1, 10.27], [0.77, 8.95, 10.3], [1.82, 6.36, 10.24], [6.8, 4.4, 10.25]]}, "notes_on_the_results": {"doubts": ["For the Al vacancy, at the interface: at its highest point in either direction the two sides have sheared by 0.4 Å, which one defect couldn't do to a wide interface, so that barrier may depend on the cell's width."]}, "run_times": ["search for forms and paths on the learned potential PET-MAD (123 atoms): 4,189 s on 16 vCPUs (AMD EPYC).", "r²SCAN relaxations of forms, paths and saddles in our DFT code, 24 runs (107 to 123 atoms): 121 to 1,671 s each on 8 vCPUs (AMD EPYC, Intel Xeon).", "search for forms and paths on the learned potential PET-MAD, 8 runs (107 to 123 atoms): 3 to 1,342 s each on 8 vCPUs (AMD EPYC, Intel Xeon).", "r²SCAN single point, with a search for lower electronic states, in our DFT code, 14 runs (123 to 124 atoms): 32 to 48 s each on one H200.", "PBEsol stresses of the perfect crystal, for its lattice, in our DFT code (4 atoms): 5 s on 16 vCPUs (AMD EPYC).", "PBEsol single point, with a search for lower electronic states, in our DFT code, 5 runs (123 to 124 atoms): 15 to 29 s each on one H200.", "RPBE stresses of the perfect crystal, for its lattice, in our DFT code (4 atoms): 5 s on 16 vCPUs (AMD EPYC).", "RPBE single point, with a search for lower electronic states, in our DFT code, 5 runs (123 to 124 atoms): 17 to 26 s each on one H200.", "r²SCAN single point, with a search for lower electronic states, in our DFT code, 9 runs (107 to 108 atoms): 315 to 834 s each on 8 vCPUs (AMD EPYC, Intel Xeon).", "PBEsol single point, with a search for lower electronic states, in our DFT code, 3 runs (107 to 108 atoms): 80 to 115 s each on 8 vCPUs (AMD EPYC).", "RPBE single point, with a search for lower electronic states, in our DFT code, 3 runs (107 to 108 atoms): 96 to 129 s each on 8 vCPUs (AMD EPYC)."]}